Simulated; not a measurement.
{"formula": "Eu4Ge3Si", "space_group": "Pmm2", "property": "Bader charges", "method": {"name": "r²SCAN, with Bader's analysis of the density", "program": "our DFT code", "known_error": "In our tests on over 100 crystals, our DFT code's and VASP's mean charges of an element differed by 0.01 e in the median, and by about 0.3 e at most, in perchlorates, where our DFT code's match a calculation with all the electrons."}, "notes": ["Sites are numbered by element in the order of the structure's list, and are given only where an element's atoms differ by 0.05 e or more.", "A Bader charge is not an oxidation state: in a salt it's usually smaller, and in an alloy it also counts how the atoms share the space.", "Our own script averages the atoms' charges, and gives any maximum of the density on a bond between two like atoms of a non-metal or metalloid to those atoms.", "Electrons between the atoms, as in an electride, count as an atom's unless the density has a maximum there.", "The remaining notes are on the crystal's structure and ground state.", "r²SCAN puts Eu's filled 4f levels too high, which narrows the gap of a compound of divalent Eu or closes it, and its volume can be 5% too small.", "r²SCAN can choose the wrong magnetic order in a metal."], "values": {"mean_charges_e": {"Eu": 1.19, "Ge": -1.21, "Si": -1.13}, "charges_of_unlike_sites_e": {"Ge1": -1.19, "Ge2": -1.26, "Ge3": -1.19}, "mean_basin_volumes_Å3": {"Eu": 22.4, "Ge": 29.4, "Si": 28.7}}, "structure": {"cell": {"a": 4.026, "b": 4.606, "c": 11.146}, "sites": [["Eu", "1a", 0, 0, 0], ["Eu", "1b", 0, 0.5, 0.4997], ["Eu", "1c", 0.5, 0, 0.2791], ["Eu", "1d", 0.5, 0.5, 0.7824], ["Ge", "1a", 0, 0, 0.7124], ["Ge", "1b", 0, 0.5, 0.2092], ["Ge", "1c", 0.5, 0, 0.5675], ["Si", "1d", 0.5, 0.5, 0.0715]], "relaxed_in": "r²SCAN", "starting_structure": "a guess, made by putting other elements into another crystal's structure, and relaxing or resizing it with learned potentials"}, "ground_state": {"method": "r²SCAN", "program": "our DFT code", "energy_above_hull_meV_per_atom": 4, "magnetic_order": "ferromagnetic"}, "run_times": {"this_property": ["Our DFT code, r²SCAN single point with Bader charges (8 atoms, 504 k-points, spin-polarised): 2.0 min on 16 vCPUs (Intel Xeon)."]}}